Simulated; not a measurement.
{"series": "Adsorption of compounds of Hf on β-Si₃N₄(0001) with 6.0 F and 6.0 NH per nm², beyond DFT", "what_changes": "the ligands", "about": "These values are gathered from the members' own records, and the series may have further members that aren't given here. A pair of members is compared in the methods that have both. The methods disagree on it if two put it in opposite orders, each by more than any stated margin, and it's otherwise too close to tell if one is within that margin. Signs are counted likewise. A percentage is null where the mean size is within the margin. Agreement between methods doesn't show that they're right.", "quantities": [{"quantity": "adsorption energy, in eV", "methods_and_checks": ["Plane-wave PAW DFT, with one adsorbate in a periodic slab's cell. A learned potential proposed the poses, r²SCAN+rVV10 relaxed the best, and the other functionals took its lowest structure, which they relaxed again on metals and left as it was elsewhere, so another form may be lower in them. Each value is for the lowest structure found in which the adsorbate stays whole, counted from the clean slab and the free adsorbate, and is negative for binding. A member that reacted in every start, or in effect in its lowest structure, is missing. Reactions weren't searched for and no barrier was calculated, so a member with no remark on a lower product may be only metastable too. Members can also differ in their cell, as each one's coverage shows, and unlike surfaces in their slab's thickness and in how fully they're ended. The methods beyond DFT are single points on r²SCAN+rVV10's structures. The RPA takes the whole slab and PBEsol's orbitals, and rSE adds renormalised single excitations. A CCSD(T)-corrected value is RPA+rSE's on the slab, or failing that r²SCAN+rVV10's, plus CCSD(T)'s difference from it on a capped cluster."], "members": [{"member": "HfCl4", "note": "0.7 per nm²; Hf bonded to the surface's F at 2.39 Å; in r²SCAN+rVV10 its class is unchecked against measurements; in CCSD(T) its class is unchecked against measurements", "CCSD(T)-corrected": -0.6, "RPA+rSE": -0.65, "RPA": -0.48, "r²SCAN+rVV10": -0.66, "rev-vdW-DF2": -0.49, "RPBE-D3": -0.48, "HSE06-D3": -0.77, "ωB97M-V": -0.72}, {"member": "Hf(NMe2)4", "note": "0.7 per nm²; no bond to the surface; in r²SCAN+rVV10 its class is unchecked against measurements; in CCSD(T) its class is unchecked against measurements; a value beyond DFT has a doubt", "CCSD(T)-corrected": -0.55, "RPA+rSE": -0.61, "RPA": -0.4, "r²SCAN+rVV10": -0.71, "rev-vdW-DF2": -0.55, "RPBE-D3": -0.62, "HSE06-D3": -0.74, "ωB97M-V": -0.75}], "agreement": {"margin": 0.05, "all methods": {"on_each_member's_sign": {"agree": 2, "disagree": 0}, "on_each_pair's_order": {"agree": 0, "disagree": 1}}, "RPA+rSE against CCSD(T)-corrected": {"on_each_member's_sign": {"agree": 2, "disagree": 0}, "on_each_pair's_order": {"agree": 0, "disagree": 0, "too_close_to_tell": 1}, "mean_difference": -0.055, "mean_absolute_difference_as_percent_of_the_mean_size": 9.6, "mean_absolute_difference_in_changes_between_members_as_percent_of_their_mean_size": null}, "RPA against CCSD(T)-corrected": {"on_each_member's_sign": {"agree": 2, "disagree": 0}, "on_each_pair's_order": {"agree": 0, "disagree": 0, "too_close_to_tell": 1}, "mean_difference": 0.135, "mean_absolute_difference_as_percent_of_the_mean_size": 23.5, "mean_absolute_difference_in_changes_between_members_as_percent_of_their_mean_size": null}, "r²SCAN+rVV10 against CCSD(T)-corrected": {"on_each_member's_sign": {"agree": 2, "disagree": 0}, "on_each_pair's_order": {"agree": 0, "disagree": 0, "too_close_to_tell": 1}, "mean_difference": -0.11, "mean_absolute_difference_as_percent_of_the_mean_size": 19.1, "mean_absolute_difference_in_changes_between_members_as_percent_of_their_mean_size": null}, "rev-vdW-DF2 against CCSD(T)-corrected": {"on_each_member's_sign": {"agree": 2, "disagree": 0}, "on_each_pair's_order": {"agree": 0, "disagree": 0, "too_close_to_tell": 1}, "mean_difference": 0.055, "mean_absolute_difference_as_percent_of_the_mean_size": 9.6, "mean_absolute_difference_in_changes_between_members_as_percent_of_their_mean_size": null}, "RPBE-D3 against CCSD(T)-corrected": {"on_each_member's_sign": {"agree": 2, "disagree": 0}, "on_each_pair's_order": {"agree": 0, "disagree": 0, "too_close_to_tell": 1}, "mean_difference": 0.025, "mean_absolute_difference_as_percent_of_the_mean_size": 16.5, "mean_absolute_difference_in_changes_between_members_as_percent_of_their_mean_size": null}, "HSE06-D3 against CCSD(T)-corrected": {"on_each_member's_sign": {"agree": 2, "disagree": 0}, "on_each_pair's_order": {"agree": 0, "disagree": 0, "too_close_to_tell": 1}, "mean_difference": -0.18, "mean_absolute_difference_as_percent_of_the_mean_size": 31.3, "mean_absolute_difference_in_changes_between_members_as_percent_of_their_mean_size": null}, "ωB97M-V against CCSD(T)-corrected": {"on_each_member's_sign": {"agree": 2, "disagree": 0}, "on_each_pair's_order": {"agree": 0, "disagree": 0, "too_close_to_tell": 1}, "mean_difference": -0.16, "mean_absolute_difference_as_percent_of_the_mean_size": 27.8, "mean_absolute_difference_in_changes_between_members_as_percent_of_their_mean_size": null}}}]}